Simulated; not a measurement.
{"series": "The cleavage of fcc Ir on (1 1 1), with guests on Ir sites, 1 in 4 cells", "what_changes": "the guest", "about": "These values are gathered from the members' own records, and the series may have further members that aren't given here. A pair of members is compared in the methods that have both. The methods disagree on it if two put it in opposite orders, each by more than any stated margin, and it's otherwise too close to tell if one is within that margin. Signs are counted likewise. A percentage is null where the mean size is within the margin. Agreement between methods doesn't show that they're right.", "quantities": [{"quantity": "the change in the relaxed work of separation, in eV for each guest", "methods_and_checks": ["The work of separation is the energy to part the crystal at a cut, per unit area, and so is the sum of the two new faces' energies. The rigid one moves the two sides apart with no atom relaxed, and the traction is its slope with the opening. The relaxed work's change for each guest is the guest's energy on the new face less that in the crystal, which is the segregation energy in Rice and Wang's theory of embrittlement. A negative one weakens the crystal. The number of guests is fixed, as in a fast fracture, and every cell is neutral. r²SCAN relaxed a member in VASP 6.6.1 (a patched build), and any other functional is a single point on its structures, strained to its own lattice but for HSE06 and r²SCAN+rVV10. On the cases calculated so far, the main method missed its check against published measurements, most of them taken from abstracts or at second hand: against solutes' measured enthalpies of segregation to elements' surfaces, the sign was right in 63 of 69. The size was off by 85% (0.33 eV) at the median of 30, and typically 1.7 times the measured one, and the order was right in 87% of the pairs whose measurements differ by over 30%."], "members": [{"member": "Li", "r2SCAN": 0.01, "PBEsol": -0.07, "RPBE": 0.02, "r2SCAN+rVV10": -0.13}, {"member": "Be", "r2SCAN": 0.19, "PBEsol": 0.15, "RPBE": 0.23, "r2SCAN+rVV10": 0.08}, {"member": "Mg", "r2SCAN": -0.27, "PBEsol": -0.42, "RPBE": -0.25, "r2SCAN+rVV10": -0.4}, {"member": "Al", "r2SCAN": -0.04, "PBEsol": -0.13, "RPBE": 0.0, "r2SCAN+rVV10": -0.15}, {"member": "Si", "r2SCAN": -0.66, "PBEsol": -0.63, "RPBE": -0.59, "r2SCAN+rVV10": -0.72}, {"member": "P", "r2SCAN": -1.43, "PBEsol": -1.34, "RPBE": -1.28, "r2SCAN+rVV10": -1.5}, {"member": "S", "r2SCAN": -2.57, "PBEsol": -2.21, "RPBE": -2.36, "r2SCAN+rVV10": -2.6}, {"member": "Ca", "r2SCAN": -2.12, "PBEsol": -2.13, "RPBE": -2.05, "r2SCAN+rVV10": -2.22}, {"member": "Sc", "r2SCAN": -0.28, "PBEsol": -0.35, "RPBE": -0.24, "r2SCAN+rVV10": -0.38}, {"member": "Ti", "r2SCAN": 0.43, "PBEsol": 0.39, "RPBE": 0.44, "r2SCAN+rVV10": 0.37}, {"member": "V", "note": "From either of two starts, a single point for PBEsol's value kept under half the moments of the state that it repeats, so it may be another magnetic state's. From either of two starts, a single point for RPBE's value kept under half the moments of the state that it repeats, so it may be another magnetic state's.", "r2SCAN": 0.55, "PBEsol": 0.54, "RPBE": 0.55, "r2SCAN+rVV10": 0.49}, {"member": "Cr", "note": "r²SCAN gave the host's atoms at the faces moments of up to 0.44 μB, though the crystal isn't a magnet. It tends to overstate metals' magnetism.", "r2SCAN": 0.28, "PBEsol": 0.51, "RPBE": 0.42, "r2SCAN+rVV10": 0.23}, {"member": "Mn", "r2SCAN": -0.12, "PBEsol": 0.17, "RPBE": 0.04, "r2SCAN+rVV10": -0.18}, {"member": "Fe", "r2SCAN": 0.12, "PBEsol": 0.1, "RPBE": 0.1, "r2SCAN+rVV10": 0.06}, {"member": "Ni", "note": "From either of two starts, a single point for PBEsol's value kept under half the moments of the state that it repeats, so it may be another magnetic state's. From either of two starts, a single point for RPBE's value kept under half the moments of the state that it repeats, so it may be another magnetic state's. r²SCAN gave the host's atoms at the faces moments of up to 0.36 μB, though the crystal isn't a magnet. It tends to overstate metals' magnetism.", "r2SCAN": 0.04, "PBEsol": -0.04, "RPBE": -0.03, "r2SCAN+rVV10": -0.01}, {"member": "Cu", "r2SCAN": -0.18, "PBEsol": -0.24, "RPBE": -0.24, "r2SCAN+rVV10": -0.23}, {"member": "Zn", "r2SCAN": -0.26, "PBEsol": -0.34, "RPBE": -0.33, "r2SCAN+rVV10": -0.32}, {"member": "Ga", "r2SCAN": -0.55, "PBEsol": -0.62, "RPBE": -0.55, "r2SCAN+rVV10": -0.61}, {"member": "Ge", "r2SCAN": -1.11, "PBEsol": -1.12, "RPBE": -1.05, "r2SCAN+rVV10": -1.16}, {"member": "As", "r2SCAN": -1.84, "PBEsol": -1.65, "RPBE": -1.63, "r2SCAN+rVV10": -1.86}, {"member": "Se", "r2SCAN": -2.92, "PBEsol": -2.44, "RPBE": -2.58, "r2SCAN+rVV10": -2.94}, {"member": "Y", "r2SCAN": -1.84, "PBEsol": -1.81, "RPBE": -1.62, "r2SCAN+rVV10": -1.93}, {"member": "Zr", "r2SCAN": -0.35, "PBEsol": -0.37, "RPBE": -0.22, "r2SCAN+rVV10": -0.42}, {"member": "Nb", "r2SCAN": 0.23, "PBEsol": 0.22, "RPBE": 0.3, "r2SCAN+rVV10": 0.18}, {"member": "Mo", "r2SCAN": 0.36, "PBEsol": 0.38, "RPBE": 0.41, "r2SCAN+rVV10": 0.32}, {"member": "Ru", "note": "From either of two starts, a single point for r²SCAN's value kept under half the moments of the state that it repeats, so it may be another magnetic state's. From either of two starts, a single point for PBEsol's value kept under half the moments of the state that it repeats, so it may be another magnetic state's. From either of two starts, a single point for RPBE's value kept under half the moments of the state that it repeats, so it may be another magnetic state's. From either of two starts, a single point for r²SCAN+rVV10's value kept under half the moments of the state that it repeats, so it may be another magnetic state's.", "r2SCAN": 0.26, "PBEsol": 0.27, "RPBE": 0.25, "r2SCAN+rVV10": 0.23}, {"member": "Rh", "r2SCAN": -0.02, "PBEsol": -0.02, "RPBE": -0.04, "r2SCAN+rVV10": -0.05}, {"member": "Pd", "r2SCAN": -0.55, "PBEsol": -0.52, "RPBE": -0.54, "r2SCAN+rVV10": -0.57}, {"member": "Ag", "r2SCAN": -1.2, "PBEsol": -1.16, "RPBE": -1.22, "r2SCAN+rVV10": -1.21}, {"member": "Cd", "r2SCAN": -1.49, "PBEsol": -1.5, "RPBE": -1.53, "r2SCAN+rVV10": -1.52}, {"member": "In", "r2SCAN": -1.56, "PBEsol": -1.63, "RPBE": -1.55, "r2SCAN+rVV10": -1.61}, {"member": "Sn", "r2SCAN": -1.77, "PBEsol": -1.82, "RPBE": -1.69, "r2SCAN+rVV10": -1.81}, {"member": "Te", "r2SCAN": -3.33, "PBEsol": -3.04, "RPBE": -2.99, "r2SCAN+rVV10": -3.36}, {"member": "La", "note": "From either of two starts, a single point for PBEsol's value kept under half the moments of the state that it repeats, so it may be another magnetic state's. From either of two starts, a single point for RPBE's value kept under half the moments of the state that it repeats, so it may be another magnetic state's. r²SCAN gave the host's atoms at the faces moments of up to 0.33 μB, though the crystal isn't a magnet. It tends to overstate metals' magnetism.", "r2SCAN": -4.24, "PBEsol": -3.99, "RPBE": -3.77, "r2SCAN+rVV10": -4.31}, {"member": "Hf", "r2SCAN": -0.07, "PBEsol": -0.16, "RPBE": -0.04, "r2SCAN+rVV10": -0.12}, {"member": "Ta", "r2SCAN": 0.36, "PBEsol": 0.31, "RPBE": 0.39, "r2SCAN+rVV10": 0.32}, {"member": "W", "r2SCAN": 0.45, "PBEsol": 0.44, "RPBE": 0.49, "r2SCAN+rVV10": 0.43}, {"member": "Re", "r2SCAN": 0.39, "PBEsol": 0.39, "RPBE": 0.43, "r2SCAN+rVV10": 0.38}, {"member": "Os", "r2SCAN": 0.28, "PBEsol": 0.28, "RPBE": 0.29, "r2SCAN+rVV10": 0.27}, {"member": "Pt", "r2SCAN": -0.59, "PBEsol": -0.56, "RPBE": -0.56, "r2SCAN+rVV10": -0.6}, {"member": "Au", "r2SCAN": -1.45, "PBEsol": -1.38, "RPBE": -1.4, "r2SCAN+rVV10": -1.45}, {"member": "Pb", "r2SCAN": -3.3, "PBEsol": -3.24, "RPBE": -3.19, "r2SCAN+rVV10": -3.3}, {"member": "Bi", "r2SCAN": -3.62, "PBEsol": -3.52, "RPBE": -3.41, "r2SCAN+rVV10": -3.63}], "agreement": {"margin": 0.03, "all methods": {"on_each_member's_sign": {"agree": 38, "disagree": 2, "too_close_to_tell": 3}, "on_each_pair's_order": {"agree": 844, "disagree": 25, "too_close_to_tell": 34}}, "PBEsol against r2SCAN": {"on_each_member's_sign": {"agree": 39, "disagree": 2, "too_close_to_tell": 2}, "on_each_pair's_order": {"agree": 859, "disagree": 14, "too_close_to_tell": 30}, "mean_difference": 0.0344, "mean_absolute_difference_as_percent_of_the_mean_size": 8.5, "mean_absolute_difference_in_changes_between_members_as_percent_of_their_mean_size": 9.8}, "RPBE against r2SCAN": {"on_each_member's_sign": {"agree": 38, "disagree": 1, "too_close_to_tell": 4}, "on_each_pair's_order": {"agree": 854, "disagree": 7, "too_close_to_tell": 42}, "mean_difference": 0.0742, "mean_absolute_difference_as_percent_of_the_mean_size": 8.7, "mean_absolute_difference_in_changes_between_members_as_percent_of_their_mean_size": 8.6}, "r2SCAN+rVV10 against r2SCAN": {"on_each_member's_sign": {"agree": 40, "disagree": 0, "too_close_to_tell": 3}, "on_each_pair's_order": {"agree": 875, "disagree": 0, "too_close_to_tell": 28}, "mean_difference": -0.0502, "mean_absolute_difference_as_percent_of_the_mean_size": 4.9, "mean_absolute_difference_in_changes_between_members_as_percent_of_their_mean_size": 2.8}}}, {"quantity": "the change in the peak of the rigid traction, in per cent", "methods_and_checks": ["The work of separation is the energy to part the crystal at a cut, per unit area, and so is the sum of the two new faces' energies. The rigid one moves the two sides apart with no atom relaxed, and the traction is its slope with the opening. The relaxed work's change for each guest is the guest's energy on the new face less that in the crystal, which is the segregation energy in Rice and Wang's theory of embrittlement. A negative one weakens the crystal. The number of guests is fixed, as in a fast fracture, and every cell is neutral. r²SCAN relaxed a member in VASP 6.6.1 (a patched build), and any other functional is a single point on its structures, strained to its own lattice but for HSE06 and r²SCAN+rVV10. On the cases calculated so far, the main method missed its check against published measurements, most of them taken from abstracts or at second hand: against solutes' measured enthalpies of segregation to elements' surfaces, the sign was right in 63 of 69. The size was off by 85% (0.33 eV) at the median of 30, and typically 1.7 times the measured one, and the order was right in 87% of the pairs whose measurements differ by over 30%."], "members": [{"member": "Li", "r2SCAN": -4.2, "PBEsol": -5.4, "RPBE": -5.1, "r2SCAN+rVV10": -4.6}, {"member": "Be", "r2SCAN": -0.9, "PBEsol": -2.2, "RPBE": -0.9, "r2SCAN+rVV10": -1.5}, {"member": "Mg", "r2SCAN": -4.8, "PBEsol": -6.5, "RPBE": -6.0, "r2SCAN+rVV10": -5.1}, {"member": "Al", "r2SCAN": -2.4, "PBEsol": -4.5, "RPBE": -3.2, "r2SCAN+rVV10": -2.9}, {"member": "Si", "r2SCAN": -7.4, "PBEsol": -8.3, "RPBE": -8.0, "r2SCAN+rVV10": -7.6}, {"member": "P", "r2SCAN": -18.2, "PBEsol": -16.8, "RPBE": -18.2, "r2SCAN+rVV10": -17.6}, {"member": "S", "r2SCAN": -22.7, "PBEsol": -20.4, "RPBE": -22.7, "r2SCAN+rVV10": -21.7}, {"member": "Ca", "r2SCAN": -13.0, "PBEsol": -13.0, "RPBE": -14.4, "r2SCAN+rVV10": -12.6}, {"member": "Sc", "r2SCAN": -5.2, "PBEsol": -5.9, "RPBE": -5.9, "r2SCAN+rVV10": -5.2}, {"member": "Ti", "r2SCAN": 1.3, "PBEsol": 0.2, "RPBE": 0.9, "r2SCAN+rVV10": 0.9}, {"member": "V", "note": "From either of two starts, a single point for PBEsol's value kept under half the moments of the state that it repeats, so it may be another magnetic state's. From either of two starts, a single point for RPBE's value kept under half the moments of the state that it repeats, so it may be another magnetic state's.", "r2SCAN": 3.6, "PBEsol": 3.6, "RPBE": 4.5, "r2SCAN+rVV10": 3.2}, {"member": "Cr", "note": "r²SCAN gave the host's atoms at the faces moments of up to 0.44 μB, though the crystal isn't a magnet. It tends to overstate metals' magnetism.", "r2SCAN": -0.2, "PBEsol": 2.0, "RPBE": 1.2, "r2SCAN+rVV10": -0.4}, {"member": "Mn", "r2SCAN": -4.8, "PBEsol": -2.4, "RPBE": -3.8, "r2SCAN+rVV10": -4.9}, {"member": "Fe", "r2SCAN": -1.7, "PBEsol": -2.2, "RPBE": -2.3, "r2SCAN+rVV10": -1.9}, {"member": "Ni", "note": "From either of two starts, a single point for PBEsol's value kept under half the moments of the state that it repeats, so it may be another magnetic state's. From either of two starts, a single point for RPBE's value kept under half the moments of the state that it repeats, so it may be another magnetic state's. r²SCAN gave the host's atoms at the faces moments of up to 0.36 μB, though the crystal isn't a magnet. It tends to overstate metals' magnetism.", "r2SCAN": -2.3, "PBEsol": -3.6, "RPBE": -3.7, "r2SCAN+rVV10": -2.3}, {"member": "Cu", "r2SCAN": -5.8, "PBEsol": -6.4, "RPBE": -7.1, "r2SCAN+rVV10": -5.7}, {"member": "Zn", "r2SCAN": -5.6, "PBEsol": -6.6, "RPBE": -7.1, "r2SCAN+rVV10": -5.6}, {"member": "Ga", "r2SCAN": -7.4, "PBEsol": -8.6, "RPBE": -8.9, "r2SCAN+rVV10": -7.3}, {"member": "Ge", "r2SCAN": -13.8, "PBEsol": -14.0, "RPBE": -15.1, "r2SCAN+rVV10": -13.3}, {"member": "As", "r2SCAN": -21.2, "PBEsol": -19.8, "RPBE": -21.4, "r2SCAN+rVV10": -20.2}, {"member": "Se", "r2SCAN": -24.8, "PBEsol": -22.1, "RPBE": -24.3, "r2SCAN+rVV10": -23.7}, {"member": "Y", "r2SCAN": -14.2, "PBEsol": -13.7, "RPBE": -14.6, "r2SCAN+rVV10": -13.7}, {"member": "Zr", "r2SCAN": -6.0, "PBEsol": -6.3, "RPBE": -5.9, "r2SCAN+rVV10": -5.9}, {"member": "Nb", "r2SCAN": 0.7, "PBEsol": 0.2, "RPBE": 1.2, "r2SCAN+rVV10": 0.4}, {"member": "Mo", "r2SCAN": 3.1, "PBEsol": 2.5, "RPBE": 3.6, "r2SCAN+rVV10": 2.8}, {"member": "Ru", "note": "From either of two starts, a single point for r²SCAN's value kept under half the moments of the state that it repeats, so it may be another magnetic state's. From either of two starts, a single point for PBEsol's value kept under half the moments of the state that it repeats, so it may be another magnetic state's. From either of two starts, a single point for RPBE's value kept under half the moments of the state that it repeats, so it may be another magnetic state's. From either of two starts, a single point for r²SCAN+rVV10's value kept under half the moments of the state that it repeats, so it may be another magnetic state's.", "r2SCAN": 2.7, "PBEsol": 2.4, "RPBE": 2.6, "r2SCAN+rVV10": 2.5}, {"member": "Rh", "r2SCAN": -1.5, "PBEsol": -1.2, "RPBE": -1.8, "r2SCAN+rVV10": -1.5}, {"member": "Pd", "r2SCAN": -8.1, "PBEsol": -7.2, "RPBE": -8.6, "r2SCAN+rVV10": -7.7}, {"member": "Ag", "r2SCAN": -13.0, "PBEsol": -12.3, "RPBE": -14.0, "r2SCAN+rVV10": -12.3}, {"member": "Cd", "r2SCAN": -12.2, "PBEsol": -12.5, "RPBE": -13.8, "r2SCAN+rVV10": -11.6}, {"member": "In", "r2SCAN": -12.6, "PBEsol": -13.3, "RPBE": -14.2, "r2SCAN+rVV10": -12.1}, {"member": "Sn", "r2SCAN": -16.0, "PBEsol": -16.3, "RPBE": -17.3, "r2SCAN+rVV10": -15.3}, {"member": "Te", "r2SCAN": -28.7, "PBEsol": -26.7, "RPBE": -28.8, "r2SCAN+rVV10": -27.4}, {"member": "La", "note": "From either of two starts, a single point for PBEsol's value kept under half the moments of the state that it repeats, so it may be another magnetic state's. From either of two starts, a single point for RPBE's value kept under half the moments of the state that it repeats, so it may be another magnetic state's. r²SCAN gave the host's atoms at the faces moments of up to 0.33 μB, though the crystal isn't a magnet. It tends to overstate metals' magnetism.", "r2SCAN": -28.9, "PBEsol": -26.5, "RPBE": -29.0, "r2SCAN+rVV10": -27.4}, {"member": "Hf", "r2SCAN": -3.3, "PBEsol": -4.6, "RPBE": -4.2, "r2SCAN+rVV10": -3.4}, {"member": "Ta", "r2SCAN": 2.4, "PBEsol": 1.1, "RPBE": 2.3, "r2SCAN+rVV10": 2.0}, {"member": "W", "r2SCAN": 5.0, "PBEsol": 3.8, "RPBE": 5.3, "r2SCAN+rVV10": 4.6}, {"member": "Re", "r2SCAN": 5.4, "PBEsol": 4.2, "RPBE": 5.9, "r2SCAN+rVV10": 5.0}, {"member": "Os", "r2SCAN": 4.5, "PBEsol": 3.9, "RPBE": 4.6, "r2SCAN+rVV10": 4.1}, {"member": "Pt", "r2SCAN": -7.4, "PBEsol": -6.2, "RPBE": -7.5, "r2SCAN+rVV10": -6.9}, {"member": "Au", "r2SCAN": -15.9, "PBEsol": -14.1, "RPBE": -16.3, "r2SCAN+rVV10": -14.8}, {"member": "Pb", "r2SCAN": -23.9, "PBEsol": -23.0, "RPBE": -25.2, "r2SCAN+rVV10": -22.6}, {"member": "Bi", "r2SCAN": -29.1, "PBEsol": -27.5, "RPBE": -30.0, "r2SCAN+rVV10": -27.5}], "agreement": {"margin": 1.0, "all methods": {"on_each_member's_sign": {"agree": 39, "disagree": 0, "too_close_to_tell": 4}, "on_each_pair's_order": {"agree": 800, "disagree": 4, "too_close_to_tell": 99}}, "PBEsol against r2SCAN": {"on_each_member's_sign": {"agree": 39, "disagree": 0, "too_close_to_tell": 4}, "on_each_pair's_order": {"agree": 809, "disagree": 4, "too_close_to_tell": 90}, "mean_difference": 0.0535, "mean_absolute_difference_as_percent_of_the_mean_size": 11.3, "mean_absolute_difference_in_changes_between_members_as_percent_of_their_mean_size": 13.3}, "RPBE against r2SCAN": {"on_each_member's_sign": {"agree": 39, "disagree": 0, "too_close_to_tell": 4}, "on_each_pair's_order": {"agree": 826, "disagree": 0, "too_close_to_tell": 77}, "mean_difference": -0.435, "mean_absolute_difference_as_percent_of_the_mean_size": 7.3, "mean_absolute_difference_in_changes_between_members_as_percent_of_their_mean_size": 7.9}, "r2SCAN+rVV10 against r2SCAN": {"on_each_member's_sign": {"agree": 39, "disagree": 0, "too_close_to_tell": 4}, "on_each_pair's_order": {"agree": 838, "disagree": 0, "too_close_to_tell": 65}, "mean_difference": 0.228, "mean_absolute_difference_as_percent_of_the_mean_size": 5.1, "mean_absolute_difference_in_changes_between_members_as_percent_of_their_mean_size": 6.1}}}]}